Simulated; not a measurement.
{"formula": "BiMgO3", "space_group": "P2_1/c", "property": "dielectric response", "method": {"name": "r²SCAN perturbation theory, at 0 K", "program": "dft", "known_error": "In our tests of r²SCAN on salts of Pb or Bi, without spin–orbit coupling, no electronic permittivity under 10 was compared with a measurement."}, "notes": ["The indices and the reflectance, at normal incidence, hold well below the gap and above the vibrations, and the polarisability is by Clausius and Mossotti's relation. A single permittivity is a mean over directions, and the single index and the reflectance follow from the mean electronic permittivity. The principal indices are listed lowest first, and the birefringence is their spread.", "Tensors have x along a and y in the plane of a and b, and a Born tensor is that of the atom at its site's listed position, with a row for each direction of the field. An element's sites are numbered in the structure's order.", "The listed frequencies are harmonic, at Γ and transverse, with each degenerate set given once, and a negative one is imaginary. Stability away from Γ wasn't calculated.", "The remaining notes are on the crystal's structure and ground state.", "The gap in r²SCAN is typically 20 to 30% too narrow, by our tests.", "With spin–orbit coupling a gap in r²SCAN is usually too narrow, so it needn't be nearer the real one than the gap without."], "caution": "Some of these results are doubtful; see the notes after them.", "values": {"static_permittivity": null, "electronic_permittivity": 5.65, "ionic_permittivity": null, "refractive_index": 2.38, "principal_refractive_indices": [2.263, 2.406, 2.458], "birefringence": 0.195, "reflectance_below_the_gap": 0.166, "electronic_polarisability_Å3_per_formula_unit": 9.28, "static_permittivity_tensor": null, "electronic_permittivity_tensor": [[5.78, 0, -0.06], [0, 6.04, 0], [-0.06, 0, 5.13]], "born_charges_e": [{"site": "Bi1", "mean": 4.93, "tensor": [[4.98, 0.84, -0.53], [-0.24, 5.37, 0.87], [0.4, 0.98, 4.45]]}, {"site": "Bi2", "mean": 5.16, "tensor": [[5.47, 0.68, 0.85], [-1.22, 5.08, 0.37], [-0.81, -0.62, 4.92]]}, {"site": "Mg", "mean": 2.15, "tensor": [[2.13, 0.09, 0], [0.45, 2.16, -0.14], [0, -0.1, 2.16]]}, {"site": "O1", "mean": -2.4, "tensor": [[-2.83, 0.97, -0.18], [1.31, -2.7, -0.07], [-0.01, -0.07, -1.69]]}, {"site": "O2", "mean": -2.44, "tensor": [[-2.62, -0.83, 0.14], [-0.79, -2.89, -0.19], [0.3, -0.22, -1.8]]}, {"site": "O3", "mean": -2.36, "tensor": [[-1.91, -0.25, -0.12], [0.08, -1.8, 0.13], [-0.09, -0.07, -3.35]]}], "infrared_active_frequencies_cm-1": [-73, -43, 28, 66, 69, 89, 90, 110, 115, 139, 159, 181, 181, 213, 231, 236, 256, 263, 284, 300, 320, 341, 360, 399, 412, 432, 445, 482, 491, 497, 522, 544, 556], "permittivity_that_each_adds": null, "other_optical_frequencies_cm-1": [129, 165, 202, 224, 235, 250, 309, 316, 316, 333, 336, 346, 385, 419, 434, 438, 460, 465, 494, 519, 533, 595, 612, 618], "highest_polar_longitudinal_frequency_cm-1": 642}, "structure": {"cell": {"a": 5.603, "b": 5.657, "c": 9.811, "beta": 124.61}, "sites": [["Bi", "2a", 0, 0, 0], ["Bi", "2d", 0.5, 0, 0.5], ["Mg", "4e", 0.242, 0.0213, 0.7196], ["O", "4e", 0.1278, 0.1422, 0.4613], ["O", "4e", 0.2436, 0.6895, 0.3902], ["O", "4e", 0.4135, 0.1346, 0.2716]], "relaxed_in": "r²SCAN", "starting_structure": "a guess, made by putting other elements into another crystal's structure, and relaxing or resizing it with learned potentials"}, "ground_state": {"method": "r²SCAN", "program": "dft", "energy_above_hull_meV_per_atom": 117, "magnetic_order": "none"}, "notes_on_the_results": {"notes": ["The static permittivity is too unsure to count as a result. A vibration at Γ is imaginary, at 73i cm⁻¹, so in r²SCAN the crystal would distort, unless zero-point motion or heat holds it. The ions' response holds only at a minimum. Moving the atoms along the vibration at 73i cm⁻¹ would lower the space group to Pc. From the electrons and the real vibrations alone, the static permittivity would be 25.3 along b, and from 22.6 to 33.3 in the plane of a and c, with a mean of 27.1. That leaves out a polar vibration that came out imaginary or at zero, so a real crystal's value may be far higher for a field along that vibration's dipole.", "The lowest optical vibration's kinetic energy is 60% O and 36% Bi, and the highest one's 98% O.", "By site, the lowest vibration's kinetic energy is 34% O2, 24% O1, 22% Bi1 and 14% Bi2.", "The structure's symmetry forbids piezoelectricity.", "The remaining notes are on the crystal's structure and ground state.", "Another structure of this formula, one built by analogy with a form of BaBiO₃, in space group R-3, lies 18 meV per atom below the crystal."]}, "run_times": {"this_property": ["r²SCAN DFPT Γ-point phonons, permittivity and Born charges with their ground state (20 atoms, 75 k-points, further k-points of its own for the field's response): 86 s on 16 vCPUs (AMD EPYC)."]}}